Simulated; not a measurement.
{"formula": "Fr3NbF7", "space_group": "Cm", "property": "effective masses", "method": {"name": "r²SCAN without spin–orbit coupling or phonons, as the bare bands' conductivity masses, averaged over each edge's carriers at 300 K", "program": "The DFT code and BoltzTraP2 26.3.1"}, "notes": ["A carrier's mass is the harmonic mean over directions.", "The distance to the next band is the least at one k-point, among the states within 0.1 eV of the edge.", "A density-of-states mass is that of one band with both spins which would hold as many carriers.", "Spin–orbit coupling on its heavy atoms can change the masses markedly.", "The moments are held in their order, which a real crystal may have lost at 300 K. Another order, even of nearly the same energy, can halve or double a heavy mass.", "Values are capped at 50 mₑ. A heavier mass is only rough, and the interpolation's noise can make it far too light.", "Coordinates of k are in the reciprocal axes of the conventional cell.", "The remaining notes are on the crystal's structure and ground state.", "Nearly all the compounds of Fr from which the hull is built are copies of like elements' compounds, so a missing competing phase is likelier than usual.", "r²SCAN can choose the wrong magnetic order, or give one to a crystal that really has none."], "caution": "Some of these results are doubtful; see the notes after them.", "structure": {"cell": {"a": 9.289, "b": 9.114, "c": 7.385, "beta": 123.77}, "sites": [["Fr", "2a", 0, 0, 0], ["Fr", "4b", 0.0036, 0.2606, 0.4933], ["Nb", "2a", 0.4591, 0, 0.9602], ["F", "2a", 0.1897, 0, 0.7621], ["F", "2a", 0.372, 0, 0.16], ["F", "2a", 0.6131, 0, 0.8432], ["F", "4b", 0.1317, 0.3522, 0.1811], ["F", "4b", 0.3884, 0.1978, 0.7967]], "relaxed_in": "r²SCAN", "starting_structure": "a guess, made by putting other elements into another crystal's structure, with its cell estimated from like compounds, by learned potentials and a fit to DFT's volumes"}, "values": {"electron_mass_mₑ": "over 50", "electron_masses_by_direction_mₑ": {"normal to the ab plane": "over 50", "along b": "over 50", "along a": "over 50"}, "electron_density_of_states_mass_mₑ": 19, "effective_density_of_conduction_states_at_300_K_per_cm3": 2.1e+21, "conduction_bottom_at": "zone-boundary point k = (0, 1, 0)", "distance_to_the_next_conduction_band_of_its_spin_eV": 0.36, "distance_to_the_conduction_bottom_of_the_other_spin_eV": 0.44, "hole_mass_mₑ": "over 50", "hole_masses_by_direction_mₑ": {"along b": 36, "at 19° from a": "over 50", "at 19° from the normal to the ab plane": "over 50"}, "hole_density_of_states_mass_mₑ": 14, "effective_density_of_valence_states_at_300_K_per_cm3": 1.3e+21, "valence_top_at": "zone-boundary point k = (0.5, 0.5, −0.5)", "distance_to_the_next_valence_band_of_its_spin_eV": "over 3", "distance_to_the_valence_top_of_the_other_spin_eV": "over 3"}, "ground_state": {"method": "r²SCAN", "program": "dft", "energy_above_hull_meV_per_atom": 30, "magnetic_order": "ferromagnetic", "kind_of_order_is_decided_in_this_method": false}, "notes_on_the_results": {"notes": ["The conduction band comes within 0.02 eV of its bottom at the zone-boundary point k = (0.5, 0.5, −0.5) too.", "Electrons, whose edge lies at the zone-boundary point k = (0, 1, 0): 57 mₑ normal to the ab plane, 110 along b and 260 along a, with a harmonic mean of 99. Their band comes within 0.02 eV of that edge at the zone-boundary point k = (0.5, 0.5, −0.5), where the gap counts as direct. Their density-of-states mass, that of one band with both spins which would hold as many carriers as all their valleys do, is 18.9 mₑ. At the edge's own wavevector, the next band of its spin lies 1.52 eV higher. Among the states within 0.1 eV of the edge, that vertical distance falls to about 0.36 eV. The other spin's edge lies about 0.44 eV higher.", "Holes, whose edge lies at the zone-boundary point k = (0.5, 0.5, −0.5): 35.7 mₑ along b, 51 at 19° from a and 130 at 19° from the normal to the ab plane, with a harmonic mean of 54. Their density-of-states mass, that of one band with both spins which would hold as many carriers as all their valleys do, is 13.9 mₑ. At the edge's own wavevector, the next band of its spin lies 4.93 eV lower. Among the states within 0.1 eV of the edge, that vertical distance falls to about 4.88 eV. The other spin's edge lies about 4.90 eV lower.", "The gap of these bands, 0.61 eV, is well under HSE06's, 2.18, so their edges may be other states than the real ones, or have other shapes.", "The remaining notes are on the crystal's structure and ground state.", "The magnetic order is undecided, since the lowest states are too close to rank with confidence.", "Without a U, the gap in r²SCAN of a compound with moments on an open d shell can be several times too narrow."], "on_the_method": {"known_error": "We have no test on magnets or on bands as narrow as its electrons' and holes', whose masses depend strongly on the functional, and whose real carriers often hop as small polarons."}}, "run_times": {"this_property": ["r²SCAN single point with band energies, 4 runs (11 atoms, 150 k-points, spin-polarised): from 91 s (bands at 72 k-points) to 3.4 min (bands at 320 k-points) on 16 vCPUs (Intel Xeon), summing to 9.8 min.", "BoltzTraP2, band interpolation and Boltzmann transport (11 atoms, 4 bands, 77 irreducible k-points): 3 s on 4 vCPUs (AMD EPYC).", "Together these used 2.6 vCPU-hours."]}}